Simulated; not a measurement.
{"material": "Cmcm Ca₃VN₃(010) on Pnnm RuP₂(010)", "family": "junctions of semiconductors and insulators", "design": {"substrate": "RuP2", "film": "Ca3VN3", "fit": 1}, "method": "One abrupt interface between two stoichiometric slabs in vacuum, at 0 K, with the film strained to the substrate. Indices are on the axes of each space group's standard setting. Each crystal was relaxed beforehand in r²SCAN+rVV10 in VASP. The learned potential PET-MAD ranked its faces and endings, and with D3 chose the arrangement, and but for magnetic metals and some other magnets set the film's thinning and inner displacements and each slab's far face, which DFT holds as they are. r²SCAN+rVV10 in our DFT code (PAW, 480 eV, dipole correction) relaxed up to 6 Å on each side of the interface, and the same atoms of each slab alone, for up to three pairs of endings. The values are those of the pair with the highest work of separation less the cost of its two cuts, which is the potential's less what the bare slabs gain in DFT. Band edges are those of the unstrained bulk crystals in HSE06, plus any spin–orbit shift from r²SCAN in VASP, lined up by the atoms' potentials in each slab's middle, and followed to the interface along any field there.", "check_against_measurements": {"summary": "The valence offsets were compared with published measurements on 103 pairs, whatever face was measured, and the conduction offsets on 40, many of them derived from measured gaps. They were 0.91 and 0.93 eV off (root mean square). Half of the valence offsets were within 0.38 eV, but 19 missed by over 1 eV, and the worst by 3.9 eV. Sorted afterwards, those with a face that is said to be made neutral by a partly filled plane, or with a warning of a field, did no better than predicting no change, and those with a gap of over 6 eV were about 1.2 eV off. The work and the dipole are unchecked. About a fifth of the library was added after this comparison: most of its magnets, ordered alloys and semimetals, every crystal of over 24 atoms, and those with Pr, Nd or a noble gas.", "properties": {"valence offset": {"bar": "missed, with a mean error in a change of 0.92 eV, against a bar of 0.35 and 1.76 for predicting no change", "least_change_taken_as_resolved": "0.95 eV"}, "conduction offset": {"bar": "missed, with a mean error in a change of 0.70 eV, against a bar of 0.35 and 1.42 for predicting no change", "least_change_taken_as_resolved": "0.95 eV"}}}, "warnings": ["Nothing tests how far the two crystals would react in time, or whether this interface could be grown. Other faces, endings or oxygen contents can give very different values."], "caution": "Some of these results are doubtful; see the notes after them.", "substrate": {"formula": "RuP2", "space_group": "Pnnm", "lattice_lengths_A": [5.105, 5.891, 2.889], "face": "(010)", "cells_in_the_ending": 1, "outer_planes_before_relaxing": "P, Ru at 0.7 Å, P at 1.5 Å, P at 2.9 Å", "on_the_relaxed_bare_face": "each element's outermost atom lies at a depth of 0.0 Å for P and 0.9 Å for Ru", "hse06_gap_eV": 1.05, "r2scan_rvv10_gap_without_spin_orbit_coupling_eV": 0.61, "spin_orbit_coupling_included": true, "bare_ionisation_energy_eV": 6.23, "bare_electron_affinity_eV": 5.18}, "film": {"formula": "Ca3VN3", "space_group": "Cmcm", "lattice_lengths_A": [8.495, 10.317, 5.046], "face": "(010)", "cells_in_the_ending": 1, "outer_planes_before_relaxing": "Ca₃N₃, V at 0.9 Å, V at 2.0 Å, Ca₃N₃ at 2.8 Å", "on_the_relaxed_bare_face": "each element's outermost atom lies at a depth of 0.0 Å for Ca, 0.3 Å for N and 1.0 Å for V", "note": "The lattice lengths are the unstrained crystal's, and the bare levels the strained film's.", "hse06_gap_eV": 1.91, "r2scan_rvv10_gap_without_spin_orbit_coupling_eV": 1.05, "spin_orbit_coupling_included": false, "bare_ionisation_energy_eV": 3.06, "bare_electron_affinity_eV": 1.15}, "fit": "1 cell of Ca₃VN₃(010) on 3 of RuP₂(010), with [001] along [100], in 44.2 Å² and 142 atoms; the film is strained by +2.0% and +1.1% in the plane and −0.9% along its normal", "values": {"valence_offset_eV": 0.54, "conduction_offset_eV": 1.4, "work_of_separation_J_per_m2": 1.0, "shortest_distance_across_A": 2.85, "interface_dipole_eV": -2.63, "alignment": "staggered (type II), with the lower conduction edge in RuP₂ and the higher valence edge in Ca₃VN₃"}, "standard_errors": {"valence_offset_eV": 0.2, "conduction_offset_eV": 0.2, "interface_dipole_eV": 0.2}, "definitions": {"valence_offset_eV": "The film's valence edge less the substrate's.", "conduction_offset_eV": "The film's conduction edge less the substrate's.", "work_of_separation_J_per_m2": "The energy to part the interface into two relaxed slabs, with the film still strained.", "shortest_distance_across_A": "The shortest distance between an atom of the substrate and one of the film.", "interface_dipole_eV": "How far joining raises the film's levels against the substrate's, from where a common vacuum level puts them.", "standard_errors": "Rough allowances for tied endings, a field in a slab, charge in r²SCAN's bands or a semimetal's gap on the k-mesh. They aren't statistical, and leave out the method's own error."}, "search": ["the learned potential PET-MAD, with D3's dispersion, relaxed 32 placings, and has a work of separation of 1.44 J/m² for this one", "RuP₂ ends, before relaxing and in one cell of its face, in P, Ru at 0.7 Å, P at 1.5 Å, P at 2.9 Å", "Ca₃VN₃ ends, before relaxing and in one cell of its face, in Ca₃N₃, V at 0.9 Å, V at 2.0 Å, Ca₃N₃ at 2.8 Å"], "other_endings": [], "bonding": "shortest distance across 2.85 Å (Ca–P, the film's atom first); contacts within 1.17 times their covalent radii and 0.7 Å of both atoms' shortest: Ca–P 13.6 per nm² at 2.85–3.24 Å, Ca–Ru 2.3 per nm² at 3.32 Å", "structure": {"cell_A": [[0.0, 5.105, 0.0], [-8.667, 0.0, 0.0], [0.0, 0.0, 61.44]], "symbols": "P Ru P P Ru P P Ru P P Ru P P Ru P P Ru P P Ru P P Ru P P Ru P P Ru P P Ru P P Ru P P Ru P P Ru P P Ru P P Ru P P Ru P P Ru P P Ru P P Ru P P Ru P P Ru P P Ru P P Ru P Ca Ca Ca N N N V V N N N Ca Ca Ca Ca Ca Ca N N N V V N N N Ca Ca Ca Ca Ca Ca N N N V V N N N Ca Ca Ca Ca Ca Ca N N N V V N N N Ca Ca Ca Ca Ca Ca N N N V V N N N Ca Ca Ca", "substrate_atoms": 72, "positions_from_the_learned_potential_A": [[-5.78, 4.3, 6.82], [-4.34, 2.59, 7.62], [-5.78, 0.86, 8.27], [-4.33, 3.39, 9.71], [-5.78, 0.0, 10.48], [-4.33, 1.72, 11.2], [-5.78, 4.28, 12.67], [-4.33, 2.55, 13.41], [-5.78, 0.83, 14.15], [-4.33, 3.38, 15.61], [-5.78, 0.0, 16.36], [-4.33, 1.72, 17.1], [-5.78, 4.28, 18.56], [-4.33, 2.55, 19.3], [-5.78, 0.83, 20.05], [-4.33, 3.38, 21.5], [-5.78, 0.0, 22.25], [-4.33, 1.72, 22.99], [-5.77, 4.28, 24.47], [-4.34, 2.55, 25.21], [-5.77, 0.84, 25.96], [-4.34, 3.43, 27.44], [-5.79, 0.07, 28.07], [-4.34, 1.75, 28.91], [-2.89, 4.3, 6.82], [-1.45, 2.59, 7.62], [-2.89, 0.86, 8.27], [-1.44, 3.39, 9.71], [-2.89, 0.0, 10.48], [-1.44, 1.72, 11.2], [-2.89, 4.28, 12.67], [-1.44, 2.55, 13.41], [-2.89, 0.83, 14.15], [-1.44, 3.38, 15.61], [-2.89, 0.0, 16.36], [-1.44, 1.72, 17.1], [-2.89, 4.28, 18.56], [-1.44, 2.55, 19.3], [-2.89, 0.83, 20.05], [-1.44, 3.38, 21.5], [-2.89, 0.0, 22.25], [-1.44, 1.72, 22.99], [-2.9, 4.28, 24.47], [-1.45, 2.56, 25.17], [-2.9, 0.84, 25.96], [-1.45, 3.46, 27.34], [-2.88, 0.07, 28.07], [-1.37, 1.81, 28.76], [-0.0, 4.3, 6.82], [-7.22, 2.59, 7.62], [-8.67, 0.86, 8.27], [-7.22, 3.39, 9.71], [-8.67, 0.0, 10.48], [-7.22, 1.72, 11.2], [0.0, 4.28, 12.67], [-7.22, 2.55, 13.41], [0.0, 0.83, 14.15], [-7.22, 3.38, 15.61], [0.0, 0.0, 16.36], [-7.22, 1.72, 17.1], [0.0, 4.28, 18.56], [-7.22, 2.55, 19.3], [0.0, 0.83, 20.05], [-7.22, 3.38, 21.5], [0.0, 0.0, 22.25], [-7.22, 1.72, 22.99], [-0.0, 4.25, 24.42], [-7.22, 2.56, 25.17], [-0.0, 0.83, 25.87], [-7.22, 3.45, 27.34], [-0.0, 0.08, 27.96], [-7.3, 1.81, 28.76], [-4.33, 1.31, 54.62], [-6.69, 3.86, 54.32], [-1.99, 3.86, 54.31], [-1.72, 1.3, 54.24], [-6.97, 1.31, 54.24], [-4.34, 3.85, 54.27], [-0.01, 1.31, 53.62], [-4.34, 3.86, 52.49], [-0.01, 1.31, 51.82], [-2.66, 3.86, 51.82], [-6.03, 3.86, 51.82], [-6.22, 1.31, 51.75], [-2.46, 1.3, 51.75], [-0.0, 3.86, 51.66], [-0.0, 1.31, 49.45], [-2.46, 3.84, 49.38], [-6.22, 3.88, 49.37], [-6.0, 1.3, 49.29], [-2.69, 1.32, 49.29], [-0.01, 3.86, 49.28], [-4.34, 1.31, 48.56], [-0.01, 3.86, 47.47], [-4.34, 1.31, 46.75], [-7.02, 3.87, 46.74], [-1.67, 3.85, 46.74], [-1.88, 1.33, 46.65], [-6.8, 1.29, 46.64], [-4.34, 3.86, 46.57], [-4.34, 1.31, 44.34], [-6.8, 3.84, 44.27], [-1.88, 3.88, 44.26], [-1.67, 1.3, 44.18], [-7.02, 1.32, 44.18], [-4.34, 3.86, 44.17], [-0.01, 1.31, 43.45], [-4.34, 3.86, 42.35], [-0.01, 1.31, 41.63], [-2.68, 3.87, 41.62], [-6.0, 3.85, 41.62], [-6.22, 1.33, 41.54], [-2.46, 1.29, 41.53], [-0.0, 3.86, 41.46], [-0.0, 1.31, 39.23], [-2.46, 3.84, 39.16], [-6.22, 3.88, 39.15], [-6.0, 1.3, 39.06], [-2.69, 1.32, 39.06], [-0.01, 3.86, 39.05], [-4.34, 1.31, 38.33], [-0.01, 3.86, 37.24], [-4.34, 1.31, 36.52], [-7.02, 3.87, 36.51], [-1.67, 3.85, 36.51], [-1.88, 1.33, 36.43], [-6.8, 1.29, 36.42], [-4.34, 3.86, 36.35], [-4.33, 1.29, 34.13], [-6.8, 3.86, 33.99], [-1.88, 3.87, 33.99], [-1.7, 1.33, 34.05], [-6.98, 1.33, 34.05], [-4.34, 3.83, 33.99], [-0.01, 1.3, 33.38], [-4.34, 3.81, 32.19], [-0.01, 0.98, 31.7], [-2.65, 3.9, 31.59], [-6.03, 3.9, 31.59], [-6.32, 1.27, 31.37], [-2.36, 1.27, 31.36], [-0.0, 3.76, 30.89]], "relaxed_positions_A": [[-5.78, 4.3, 6.82], [-4.34, 2.59, 7.62], [-5.78, 0.86, 8.27], [-4.33, 3.39, 9.71], [-5.78, 0.0, 10.48], [-4.33, 1.72, 11.2], [-5.78, 4.28, 12.67], [-4.33, 2.55, 13.41], [-5.78, 0.83, 14.15], [-4.33, 3.38, 15.61], [-5.78, 0.0, 16.36], [-4.33, 1.72, 17.1], [-5.78, 4.28, 18.56], [-4.33, 2.55, 19.3], [-5.78, 0.83, 20.05], [-4.33, 3.38, 21.5], [-5.78, 0.0, 22.25], [-4.33, 1.72, 22.99], [-5.77, 4.26, 24.46], [-4.33, 2.54, 25.21], [-5.77, 0.83, 25.96], [-4.33, 3.4, 27.44], [-5.79, 0.06, 28.06], [-4.34, 1.72, 28.94], [-2.89, 4.3, 6.82], [-1.45, 2.59, 7.62], [-2.89, 0.86, 8.27], [-1.44, 3.39, 9.71], [-2.89, 0.0, 10.48], [-1.44, 1.72, 11.2], [-2.89, 4.28, 12.67], [-1.44, 2.55, 13.41], [-2.89, 0.83, 14.15], [-1.44, 3.38, 15.61], [-2.89, 0.0, 16.36], [-1.44, 1.72, 17.1], [-2.89, 4.28, 18.56], [-1.44, 2.55, 19.3], [-2.89, 0.83, 20.05], [-1.44, 3.38, 21.5], [-2.89, 0.0, 22.25], [-1.44, 1.72, 22.99], [-2.89, 4.26, 24.46], [-1.45, 2.54, 25.18], [-2.89, 0.83, 25.96], [-1.45, 3.41, 27.36], [-2.88, 0.06, 28.06], [-1.34, 1.77, 28.83], [-0.0, 4.3, 6.82], [-7.22, 2.59, 7.62], [-8.67, 0.86, 8.27], [-7.22, 3.39, 9.71], [-8.67, 0.0, 10.48], [-7.22, 1.72, 11.2], [0.0, 4.28, 12.67], [-7.22, 2.55, 13.41], [0.0, 0.83, 14.15], [-7.22, 3.38, 15.61], [0.0, 0.0, 16.36], [-7.22, 1.72, 17.1], [0.0, 4.28, 18.56], [-7.22, 2.55, 19.3], [0.0, 0.83, 20.05], [-7.22, 3.38, 21.5], [0.0, 0.0, 22.25], [-7.22, 1.72, 22.99], [-0.0, 4.24, 24.42], [-7.22, 2.54, 25.18], [-0.0, 0.81, 25.88], [-7.22, 3.41, 27.36], [-0.0, 0.04, 27.96], [-7.33, 1.77, 28.83], [-4.33, 1.36, 54.69], [-6.69, 3.91, 54.39], [-1.99, 3.91, 54.38], [-1.72, 1.35, 54.31], [-6.97, 1.36, 54.31], [-4.34, 3.9, 54.34], [-0.01, 1.36, 53.69], [-4.34, 3.91, 52.56], [-0.01, 1.36, 51.89], [-2.66, 3.91, 51.89], [-6.02, 3.91, 51.89], [-6.22, 1.36, 51.82], [-2.46, 1.35, 51.82], [0.0, 3.91, 51.73], [-0.0, 1.36, 49.52], [-2.46, 3.89, 49.45], [-6.22, 3.93, 49.44], [-6.0, 1.35, 49.36], [-2.68, 1.37, 49.36], [-0.0, 3.91, 49.35], [-4.34, 1.36, 48.63], [-0.01, 3.91, 47.54], [-4.34, 1.36, 46.82], [-7.01, 3.92, 46.81], [-1.66, 3.9, 46.81], [-1.88, 1.38, 46.72], [-6.8, 1.34, 46.72], [-4.34, 3.91, 46.64], [-4.33, 1.36, 44.41], [-6.8, 3.89, 44.34], [-1.88, 3.93, 44.33], [-1.67, 1.35, 44.25], [-7.02, 1.37, 44.25], [-4.34, 3.91, 44.24], [-0.01, 1.36, 43.52], [-4.34, 3.91, 42.42], [-0.01, 1.36, 41.71], [-2.68, 3.92, 41.7], [-6.0, 3.9, 41.69], [-6.21, 1.38, 41.61], [-2.46, 1.34, 41.6], [-0.0, 3.91, 41.53], [-0.0, 1.36, 39.3], [-2.46, 3.89, 39.23], [-6.22, 3.93, 39.22], [-6.0, 1.35, 39.13], [-2.68, 1.37, 39.14], [-0.0, 3.91, 39.13], [-4.34, 1.36, 38.4], [-0.01, 3.91, 37.31], [-4.34, 1.36, 36.59], [-7.01, 3.92, 36.58], [-1.66, 3.9, 36.58], [-1.88, 1.38, 36.5], [-6.8, 1.34, 36.49], [-4.34, 3.91, 36.42], [-4.34, 1.35, 34.21], [-6.79, 3.91, 34.07], [-1.88, 3.91, 34.07], [-1.71, 1.37, 34.08], [-6.97, 1.37, 34.07], [-4.34, 3.89, 34.03], [-0.0, 1.35, 33.41], [-4.34, 3.88, 32.22], [-0.01, 1.02, 31.72], [-2.65, 3.93, 31.59], [-6.02, 3.93, 31.59], [-6.32, 1.31, 31.46], [-2.36, 1.31, 31.46], [-0.0, 3.78, 31.0]], "largest_force_eV_per_A": 0.025}, "notes_on_the_results": {"warnings": ["In r²SCAN's narrower gaps the two crystals' bands overlap, so charge that passes between them may make the offsets too small."]}, "run_times": ["structure search with the learned potential PET-MAD and D3 (142 atoms): 325 s on 16 vCPUs (AMD EPYC).", "r²SCAN+rVV10 potentials and edges of a bulk crystal in our DFT code, 2 runs (6 to 14 atoms): 5 to 6 s each on 16 vCPUs (AMD EPYC).", "HSE06 band edges of a bulk crystal in our DFT code, 2 runs (6 to 14 atoms): 5 to 10 s each on 16 vCPUs (AMD EPYC).", "r²SCAN+rVV10 relaxation of a slab in our DFT code, 3 runs (70 to 142 atoms): 127 to 1,306 s each on 16 vCPUs (Intel Xeon).", "r²SCAN+rVV10 single point of a slab in our DFT code, 3 runs (70 to 142 atoms): 51 to 409 s each on 16 vCPUs (Intel Xeon)."]}